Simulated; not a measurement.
{"material": "P4₁2₁2 TeO₂(100) on Fm-3m YN(100)", "family": "junctions of semiconductors and insulators", "design": {"substrate": "YN", "film": "TeO2", "fit": 1}, "method": "One abrupt interface between two stoichiometric slabs in vacuum, at 0 K, with the film strained to the substrate. Indices are on the axes of each space group's standard setting. Each crystal was relaxed beforehand in r²SCAN+rVV10 in VASP. The learned potential PET-MAD ranked its faces and endings, and with D3 chose the arrangement, and but for magnetic metals and some other magnets set the film's thinning and inner displacements and each slab's far face, which DFT holds as they are. r²SCAN+rVV10 in our DFT code (PAW, 480 eV, dipole correction) relaxed up to 6 Å on each side of the interface, and the same atoms of each slab alone, for up to three pairs of endings. The values are those of the pair with the highest work of separation less the cost of its two cuts, which is the potential's less what the bare slabs gain in DFT. Band edges are those of the unstrained bulk crystals in HSE06, plus any spin–orbit shift from r²SCAN in VASP, lined up by the atoms' potentials in each slab's middle, and followed to the interface along any field there.", "check_against_measurements": {"summary": "The valence offsets were compared with published measurements on 103 pairs, whatever face was measured, and the conduction offsets on 40, many of them derived from measured gaps. They were 0.91 and 0.93 eV off (root mean square). Half of the valence offsets were within 0.38 eV, but 19 missed by over 1 eV, and the worst by 3.9 eV. Sorted afterwards, those with a face that is said to be made neutral by a partly filled plane, or with a warning of a field, did no better than predicting no change, and those with a gap of over 6 eV were about 1.2 eV off. The work and the dipole are unchecked. About a fifth of the library was added after this comparison: most of its magnets, ordered alloys and semimetals, every crystal of over 24 atoms, and those with Pr, Nd or a noble gas.", "properties": {"valence offset": {"bar": "missed, with a mean error in a change of 0.92 eV, against a bar of 0.35 and 1.76 for predicting no change", "least_change_taken_as_resolved": "0.95 eV"}, "conduction offset": {"bar": "missed, with a mean error in a change of 0.70 eV, against a bar of 0.35 and 1.42 for predicting no change", "least_change_taken_as_resolved": "0.95 eV"}}}, "known_limit": "Our DFT code often warns that a k-mesh, which is shifted off Γ, lacks the crystal's symmetry. For 107 bulk crystals with that warning, the HSE06 gaps were within 0.1 eV of VASP's. Its effect on the slabs is untested.", "warnings": ["Nothing tests how far the two crystals would react in time, or whether this interface could be grown. Other faces, endings or oxygen contents can give very different values."], "caution": "Some of these results are doubtful; see the notes after them.", "substrate": {"formula": "YN", "space_group": "Fm-3m", "lattice_lengths_A": [4.887, 4.887, 4.887], "face": "(100)", "cells_in_the_ending": 1, "outer_planes_before_relaxing": "YN, YN at 2.4 Å", "on_the_relaxed_bare_face": "each element's outermost atom lies at a depth of 0.0 Å for Y and 0.0 Å for N", "hse06_gap_eV": 1.06, "r2scan_rvv10_gap_without_spin_orbit_coupling_eV": 0.55, "spin_orbit_coupling_included": true, "bare_ionisation_energy_eV": 4.0, "bare_electron_affinity_eV": 2.93}, "film": {"formula": "TeO2", "space_group": "P4_12_12", "lattice_lengths_A": [4.776, 4.776, 7.6], "face": "(100)", "cells_in_the_ending": 1, "outer_planes_before_relaxing": "Te, O at 0.5 Å, O₂ at 1.1 Å, O at 1.6 Å (the cut goes through a plane of Te₂, and leaves it partly filled, with Te)", "on_the_relaxed_bare_face": "each element's outermost atom lies at a depth of 0.0 Å for Te and 0.2 Å for O", "note": "The lattice lengths are the unstrained crystal's, and the bare levels the strained film's.", "hse06_gap_eV": 4.13, "r2scan_rvv10_gap_without_spin_orbit_coupling_eV": 3.46, "spin_orbit_coupling_included": true, "bare_ionisation_energy_eV": 6.45, "bare_electron_affinity_eV": 2.32}, "fit": "2 cells of TeO₂(100) on 6 of YN(100), with [010] along [001], in 71.6 Å² and 216 atoms; the film is strained by +2.3% and −3.5% in the plane and +0.2% along its normal", "values": {"valence_offset_eV": -1.65, "conduction_offset_eV": 1.41, "work_of_separation_J_per_m2": 0.93, "shortest_distance_across_A": 2.03, "interface_dipole_eV": 0.8, "alignment": "straddling (type I), with the lower conduction edge in YN and the higher valence edge in YN"}, "standard_errors": {}, "definitions": {"valence_offset_eV": "The film's valence edge less the substrate's.", "conduction_offset_eV": "The film's conduction edge less the substrate's.", "work_of_separation_J_per_m2": "The energy to part the interface into two relaxed slabs, with the film still strained.", "shortest_distance_across_A": "The shortest distance between an atom of the substrate and one of the film.", "interface_dipole_eV": "How far joining raises the film's levels against the substrate's, from where a common vacuum level puts them."}, "search": ["the learned potential PET-MAD, with D3's dispersion, relaxed 32 placings, and has a work of separation of 1.06 J/m² for this one", "YN ends, before relaxing and in one cell of its face, in YN, YN at 2.4 Å", "TeO₂ ends, before relaxing and in one cell of its face, in Te, O at 0.5 Å, O₂ at 1.1 Å, O at 1.6 Å (the cut goes through a plane of Te₂, and leaves it partly filled, with Te)", "TeO₂ is chiral, and the search may have laid it in either hand"], "other_endings": [], "bonding": "shortest distance across 2.03 Å (Te–N, the film's atom first); contacts within 1.17 times their covalent radii and 0.7 Å of both atoms' shortest: Te–N 2.8 per nm² at 2.03–2.09 Å, O–Y 7.0 per nm² at 2.27–2.45 Å", "structure": {"cell_A": [[3.455, 3.455, 0.0], [-10.366, 10.366, 0.0], [0.0, 0.0, 56.0]], "symbols": "Y N Y N Y N Y N Y N Y N Y N Y N Y N Y N Y N Y N Y N Y N Y N Y N Y N Y N Y N Y N Y N Y N Y N Y N Y N Y N Y N Y N Y N Y N Y N Y N Y N Y N Y N Y N Y N Y N Y N Y N Y N Y N Y N Y N Y N Y N Y N Y N Y N Y N Y N Y N Y N Y N Y N Y N Y N Y N Y N Y N Te O O O O Te Te O O O O Te Te O O O O Te Te O O O O Te Te O O O O Te Te O O O O Te Te O O O O Te Te O O O O Te Te O O O O Te Te O O O O Te Te O O O O Te Te O O O O Te Te O O O O Te Te O O O O Te Te O O O O Te Te O O O O Te", "substrate_atoms": 120, "positions_from_the_learned_potential_A": [[-5.18, 8.64, 6.63], [-3.46, 10.36, 6.66], [-6.91, 6.91, 9.01], [-5.19, 8.64, 8.99], [-5.18, 8.64, 11.46], [-3.46, 6.91, 11.46], [-3.46, 10.37, 13.9], [-5.18, 8.64, 13.9], [-5.18, 8.64, 16.35], [-6.91, 10.37, 16.35], [-3.46, 10.37, 18.79], [-5.18, 8.64, 18.79], [-5.18, 8.64, 21.23], [-3.46, 6.91, 21.23], [-3.46, 10.37, 23.68], [-5.18, 8.64, 23.68], [-5.15, 8.61, 26.16], [-6.92, 10.36, 26.16], [-6.81, 6.83, 28.6], [-5.14, 8.66, 28.46], [-5.18, 12.09, 6.63], [-6.92, 10.36, 6.66], [-6.91, 10.37, 9.01], [-5.19, 12.09, 8.99], [-5.18, 12.09, 11.46], [-3.46, 10.37, 11.46], [-6.91, 10.37, 13.9], [-5.18, 12.09, 13.9], [-5.18, 12.09, 16.35], [-6.91, 13.82, 16.35], [-6.91, 10.37, 18.79], [-5.18, 12.09, 18.79], [-5.18, 12.09, 21.23], [-3.46, 10.37, 21.23], [-6.91, 10.37, 23.68], [-5.18, 12.09, 23.68], [-5.14, 12.05, 26.12], [3.42, 3.49, 26.21], [-6.93, 10.32, 28.56], [-8.6, 8.66, 28.52], [-1.73, 5.18, 6.63], [-0.0, 6.91, 6.66], [-3.45, 3.46, 9.01], [-1.73, 5.18, 8.99], [-1.73, 5.18, 11.46], [-0.0, 3.46, 11.46], [-0.0, 6.91, 13.9], [-1.73, 5.18, 13.9], [-1.73, 5.18, 16.35], [-3.46, 6.91, 16.35], [-0.0, 6.91, 18.79], [-1.73, 5.18, 18.79], [-1.73, 5.18, 21.23], [-0.0, 3.46, 21.23], [-0.0, 6.91, 23.68], [-1.73, 5.18, 23.68], [-1.76, 5.21, 26.14], [-3.45, 6.92, 26.07], [-0.12, 7.02, 28.57], [-1.66, 5.22, 28.38], [-1.73, 8.64, 6.63], [-3.46, 6.91, 6.66], [-3.45, 6.91, 9.01], [-1.73, 8.64, 8.99], [-1.73, 8.64, 11.46], [-0.0, 6.91, 11.46], [-3.46, 6.91, 13.9], [-1.73, 8.64, 13.9], [-1.73, 8.64, 16.35], [-3.46, 10.37, 16.35], [-3.46, 6.91, 18.79], [-1.73, 8.64, 18.79], [-1.73, 8.64, 21.23], [-3.46, 3.46, 21.23], [-3.46, 6.91, 23.68], [-1.73, 8.64, 23.68], [-5.18, 5.19, 26.12], [-6.91, 6.93, 26.1], [-3.42, 6.9, 28.78], [-5.16, 5.2, 28.44], [-8.64, 12.09, 6.63], [3.45, 3.45, 6.66], [-10.36, 10.37, 9.01], [1.72, 1.73, 8.99], [1.73, 1.73, 11.46], [-6.91, 10.37, 11.46], [3.46, 3.46, 13.9], [-8.64, 12.09, 13.9], [1.73, 1.73, 16.35], [-0.0, 3.46, 16.35], [0.0, 0.0, 18.79], [1.73, 1.73, 18.79], [1.73, 1.73, 21.23], [-6.91, 10.37, 21.23], [0.0, 0.0, 23.68], [1.73, 1.73, 23.68], [1.72, 1.73, 26.16], [-0.02, 3.43, 26.19], [-6.9, 13.78, 28.53], [-8.59, 12.12, 28.42], [1.73, 5.18, 6.63], [-0.0, 3.45, 6.66], [0.0, 3.46, 9.01], [1.72, 5.18, 8.99], [1.73, 5.18, 11.46], [3.46, 3.46, 11.46], [-0.0, 3.46, 13.9], [-1.73, 1.73, 13.9], [1.73, 5.18, 16.35], [-0.0, 6.91, 16.35], [-0.0, 3.46, 18.79], [1.73, 5.18, 18.79], [-1.73, 1.73, 21.23], [3.46, 3.46, 21.23], [-0.0, 3.46, 23.68], [1.73, 5.18, 23.68], [1.69, 5.2, 26.08], [-3.42, 3.44, 26.12], [-0.07, 3.46, 28.61], [1.61, 5.14, 28.84], [-2.05, 8.59, 49.37], [1.3, 3.12, 49.17], [-1.38, 3.62, 48.37], [-1.33, 7.04, 48.63], [0.03, 1.05, 47.84], [0.03, 3.01, 47.37], [-2.22, 5.59, 47.21], [-0.48, 5.37, 46.5], [-1.27, 2.13, 45.97], [-2.75, 7.09, 46.11], [-2.96, 4.43, 45.6], [0.73, 6.13, 44.89], [-2.04, 8.52, 44.79], [1.36, 3.56, 44.16], [-1.26, 3.59, 43.65], [-1.46, 7.11, 43.65], [0.35, 1.16, 43.11], [0.12, 2.96, 42.52], [-2.32, 5.7, 42.31], [-0.54, 5.49, 41.68], [-1.35, 2.07, 41.26], [-2.9, 7.17, 41.26], [-2.97, 4.49, 40.7], [0.72, 6.14, 40.12], [-2.03, 8.58, 39.92], [1.38, 3.61, 39.3], [-1.26, 3.59, 38.86], [-1.46, 7.11, 38.86], [0.35, 1.16, 38.32], [0.12, 2.96, 37.73], [-2.32, 5.7, 37.52], [-0.54, 5.49, 36.9], [-1.35, 2.07, 36.47], [-2.9, 7.17, 36.47], [-2.95, 4.46, 35.79], [0.72, 6.11, 35.26], [-2.16, 8.33, 34.82], [1.43, 3.59, 34.72], [-1.33, 3.2, 33.75], [-1.71, 6.87, 33.76], [0.42, 1.15, 33.57], [0.47, 2.98, 32.99], [-2.45, 5.36, 32.22], [-0.64, 5.22, 31.82], [-0.14, 2.49, 30.84], [-3.04, 6.64, 31.0], [-2.69, 3.72, 30.72], [1.47, 5.4, 30.87], [3.13, 3.41, 49.37], [-3.89, 8.3, 49.17], [-6.57, 8.8, 48.37], [-6.52, 12.22, 48.63], [-5.15, 6.23, 47.84], [-5.15, 8.19, 47.37], [-7.41, 10.77, 47.21], [-5.66, 10.55, 46.5], [-6.45, 7.32, 45.97], [-7.93, 12.27, 46.11], [-8.15, 9.61, 45.6], [-4.45, 11.32, 44.89], [3.14, 3.34, 44.79], [-3.82, 8.74, 44.16], [-6.44, 8.78, 43.65], [-6.64, 12.3, 43.65], [-4.83, 6.34, 43.11], [-5.06, 8.14, 42.52], [-7.5, 10.88, 42.31], [-5.72, 10.67, 41.68], [-6.53, 7.25, 41.26], [-8.08, 12.35, 41.26], [-8.15, 9.67, 40.7], [-4.46, 11.33, 40.12], [3.15, 3.4, 39.92], [-3.8, 8.8, 39.3], [-6.44, 8.78, 38.86], [-6.64, 12.3, 38.86], [-4.83, 6.34, 38.32], [-5.06, 8.14, 37.73], [-7.5, 10.88, 37.52], [-5.72, 10.67, 36.9], [-6.53, 7.25, 36.47], [-8.08, 12.35, 36.47], [-8.04, 9.64, 35.86], [-4.49, 11.26, 35.33], [3.24, 3.47, 35.33], [-4.03, 8.46, 34.32], [-6.62, 8.49, 33.75], [-6.58, 12.33, 34.31], [-5.17, 6.13, 33.12], [-5.14, 7.96, 32.73], [-7.51, 10.98, 33.0], [-5.63, 10.78, 32.55], [-7.04, 7.34, 30.82], [-7.91, 12.53, 32.01], [-7.87, 9.99, 31.02], [-5.21, 11.72, 30.76]], "relaxed_positions_A": [[-5.18, 8.64, 6.63], [-3.46, 10.36, 6.66], [-6.91, 6.91, 9.01], [-5.19, 8.64, 8.99], [-5.18, 8.64, 11.46], [-3.46, 6.91, 11.46], [-3.46, 10.37, 13.9], [-5.18, 8.64, 13.9], [-5.18, 8.64, 16.35], [-6.91, 10.37, 16.35], [-3.46, 10.37, 18.79], [-5.18, 8.64, 18.79], [-5.18, 8.64, 21.23], [-3.46, 6.91, 21.23], [-3.46, 10.37, 23.68], [-5.18, 8.64, 23.68], [-5.15, 8.6, 26.15], [-6.92, 10.36, 26.15], [-6.8, 6.8, 28.62], [-5.13, 8.67, 28.44], [-5.18, 12.09, 6.63], [-6.92, 10.36, 6.66], [-6.91, 10.37, 9.01], [-5.19, 12.09, 8.99], [-5.18, 12.09, 11.46], [-3.46, 10.37, 11.46], [-6.91, 10.37, 13.9], [-5.18, 12.09, 13.9], [-5.18, 12.09, 16.35], [-6.91, 13.82, 16.35], [-6.91, 10.37, 18.79], [-5.18, 12.09, 18.79], [-5.18, 12.09, 21.23], [-3.46, 10.37, 21.23], [-6.91, 10.37, 23.68], [-5.18, 12.09, 23.68], [-5.14, 12.05, 26.09], [3.43, 3.48, 26.22], [-6.9, 10.33, 28.54], [-8.65, 8.63, 28.68], [-1.73, 5.18, 6.63], [-0.0, 6.91, 6.66], [-3.45, 3.46, 9.01], [-1.73, 5.18, 8.99], [-1.73, 5.18, 11.46], [0.0, 3.46, 11.46], [0.0, 6.91, 13.9], [-1.73, 5.18, 13.9], [-1.73, 5.18, 16.35], [-3.46, 6.91, 16.35], [0.0, 6.91, 18.79], [-1.73, 5.18, 18.79], [-1.73, 5.18, 21.23], [0.0, 3.46, 21.23], [0.0, 6.91, 23.68], [-1.73, 5.18, 23.68], [-1.77, 5.21, 26.13], [-3.46, 6.91, 26.07], [-0.15, 7.02, 28.58], [-1.66, 5.24, 28.37], [-1.73, 8.64, 6.63], [-3.46, 6.91, 6.66], [-3.45, 6.91, 9.01], [-1.73, 8.64, 8.99], [-1.73, 8.64, 11.46], [0.0, 6.91, 11.46], [-3.46, 6.91, 13.9], [-1.73, 8.64, 13.9], [-1.73, 8.64, 16.35], [-3.46, 10.37, 16.35], [-3.46, 6.91, 18.79], [-1.73, 8.64, 18.79], [-1.73, 8.64, 21.23], [-3.46, 3.46, 21.23], [-3.46, 6.91, 23.68], [-1.73, 8.64, 23.68], [-5.19, 5.19, 26.11], [-6.93, 6.94, 26.11], [-3.44, 6.9, 28.74], [-5.16, 5.2, 28.43], [-8.64, 12.09, 6.63], [3.45, 3.45, 6.66], [-10.36, 10.37, 9.01], [1.72, 1.73, 8.99], [1.73, 1.73, 11.46], [-6.91, 10.37, 11.46], [3.46, 3.46, 13.9], [-8.64, 12.09, 13.9], [1.73, 1.73, 16.35], [0.0, 3.46, 16.35], [0.0, 0.0, 18.79], [1.73, 1.73, 18.79], [1.73, 1.73, 21.23], [-6.91, 10.37, 21.23], [0.0, 0.0, 23.68], [1.73, 1.73, 23.68], [1.71, 1.73, 26.16], [-0.03, 3.43, 26.18], [-6.96, 13.8, 28.53], [-8.58, 12.12, 28.4], [1.73, 5.18, 6.63], [-0.0, 3.45, 6.66], [0.0, 3.46, 9.01], [1.72, 5.18, 8.99], [1.73, 5.18, 11.46], [3.46, 3.46, 11.46], [0.0, 3.46, 13.9], [-1.73, 1.73, 13.9], [1.73, 5.18, 16.35], [0.0, 6.91, 16.35], [0.0, 3.46, 18.79], [1.73, 5.18, 18.79], [-1.73, 1.73, 21.23], [3.46, 3.46, 21.23], [0.0, 3.46, 23.68], [1.73, 5.18, 23.68], [1.67, 5.21, 26.06], [-3.42, 3.44, 26.12], [-0.11, 3.48, 28.62], [1.59, 5.12, 28.86], [-1.99, 8.5, 49.33], [1.36, 3.02, 49.13], [-1.32, 3.52, 48.33], [-1.27, 6.95, 48.59], [0.09, 0.95, 47.8], [0.09, 2.91, 47.34], [-2.16, 5.49, 47.17], [-0.42, 5.27, 46.46], [-1.21, 2.04, 45.93], [-2.69, 6.99, 46.07], [-2.9, 4.33, 45.56], [0.79, 6.04, 44.85], [-1.98, 8.43, 44.75], [1.42, 3.46, 44.12], [-1.2, 3.5, 43.61], [-1.4, 7.02, 43.61], [0.41, 1.07, 43.07], [0.18, 2.87, 42.48], [-2.26, 5.61, 42.27], [-0.48, 5.39, 41.65], [-1.29, 1.97, 41.22], [-2.84, 7.07, 41.22], [-2.91, 4.39, 40.66], [0.78, 6.05, 40.08], [-1.97, 8.49, 39.88], [1.44, 3.52, 39.26], [-1.2, 3.5, 38.82], [-1.4, 7.02, 38.82], [0.41, 1.07, 38.28], [0.18, 2.87, 37.69], [-2.26, 5.61, 37.48], [-0.48, 5.39, 36.86], [-1.29, 1.97, 36.43], [-2.84, 7.07, 36.43], [-2.89, 4.37, 35.77], [0.82, 6.05, 35.19], [-2.06, 8.28, 34.83], [1.49, 3.48, 34.69], [-1.29, 3.16, 33.77], [-1.66, 6.86, 33.72], [0.4, 1.06, 33.56], [0.56, 2.87, 32.98], [-2.39, 5.33, 32.16], [-0.61, 5.27, 31.71], [-0.09, 2.41, 30.82], [-3.06, 6.59, 30.97], [-2.57, 3.72, 30.68], [1.5, 5.37, 30.87], [3.19, 3.31, 49.33], [-3.83, 8.2, 49.13], [-6.51, 8.71, 48.33], [-6.46, 12.13, 48.59], [-5.09, 6.14, 47.8], [-5.09, 8.1, 47.34], [-7.35, 10.67, 47.17], [-5.6, 10.46, 46.46], [-6.4, 7.22, 45.93], [-7.88, 12.17, 46.07], [-8.09, 9.51, 45.56], [-4.39, 11.22, 44.85], [3.2, 3.25, 44.75], [-3.76, 8.64, 44.12], [-6.38, 8.68, 43.61], [-6.58, 12.2, 43.61], [-4.77, 6.25, 43.07], [-5.0, 8.05, 42.48], [-7.44, 10.79, 42.27], [-5.66, 10.58, 41.65], [-6.47, 7.16, 41.22], [-8.02, 12.26, 41.22], [-8.09, 9.58, 40.66], [-4.4, 11.23, 40.08], [3.21, 3.3, 39.88], [-3.74, 8.7, 39.26], [-6.38, 8.68, 38.82], [-6.58, 12.2, 38.82], [-4.77, 6.25, 38.28], [-5.0, 8.05, 37.69], [-7.44, 10.79, 37.48], [-5.66, 10.58, 36.86], [-6.47, 7.16, 36.43], [-8.02, 12.26, 36.43], [-7.99, 9.55, 35.85], [-4.42, 11.18, 35.3], [3.29, 3.38, 35.28], [-3.93, 8.46, 34.34], [-6.53, 8.46, 33.8], [-6.51, 12.23, 34.28], [-5.08, 6.13, 33.17], [-5.05, 7.97, 32.78], [-7.35, 10.92, 32.94], [-5.52, 10.67, 32.58], [-7.02, 7.41, 30.79], [-7.96, 12.52, 32.12], [-7.44, 10.15, 30.87], [-5.06, 11.98, 30.76]], "largest_force_eV_per_A": 0.065}, "notes_on_the_results": {"warnings": ["TeO₂'s bare levels, and so the dipole, are those of its partly filled plane, and may be far from a real surface's. So may the line-up, where the crystals hardly bond.", "The joined cell has rearranged, moving an atom of O in TeO₂ by 1.5 Å, and another search could end elsewhere.", "The crystals have begun to react or mix, and the values include that. These atoms have lost at least half of their shortest bonds to their own crystal, and are bonded to the other: 1 O of TeO₂ (from Te to Y)."]}, "run_times": ["structure search with the learned potential PET-MAD and D3 (216 atoms): 668 s on 16 vCPUs (AMD EPYC).", "r²SCAN+rVV10 potentials and edges of a bulk crystal in our DFT code, 2 runs (2 to 12 atoms): 4 to 5 s each on 16 vCPUs (AMD EPYC).", "HSE06 band edges of a bulk crystal in our DFT code, 2 runs (2 to 12 atoms): 5 to 10 s each on 16 vCPUs (AMD EPYC).", "r²SCAN+rVV10 relaxation of a slab in our DFT code, 4 runs (96 to 216 atoms): 103 to 4,042 s each on 16 vCPUs (Intel Xeon).", "r²SCAN+rVV10 single point of a slab in our DFT code, 3 runs (96 to 216 atoms): 72 to 486 s each on 16 vCPUs (Intel Xeon)."]}